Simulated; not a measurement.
{"material": "Pm-3m HoMg(100) on I4₁/a BaWO₄(001)", "family": "metals on semiconductors and insulators", "design": {"substrate": "BaWO4", "film": "HoMg", "fit": 1}, "method": "One abrupt interface between two stoichiometric slabs in vacuum, at 0 K, with the film strained to the substrate. Indices are on the axes of each space group's standard setting. Each crystal was relaxed beforehand in r²SCAN+rVV10 in VASP. The learned potential PET-MAD ranked its faces and endings, and with D3 chose the arrangement, and but for magnetic metals and some other magnets set the film's thinning and inner displacements and each slab's far face, which DFT holds as they are. r²SCAN+rVV10 in our DFT code (PAW, 480 eV, dipole correction) relaxed up to 6 Å on each side of the interface, and the same atoms of each slab alone, for up to three pairs of endings. The values are those of the pair with the highest work of separation less the cost of its two cuts, which is the potential's less what the bare slabs gain in DFT. Band edges are those of the unstrained bulk crystals in HSE06, plus any spin–orbit shift from r²SCAN in VASP, lined up by the atoms' potentials in each slab's middle, and followed to the interface along any field there.", "check_against_measurements": {"summary": "The barriers were compared with published measurements on 249 pairs, whatever face was measured and with a pair's two barriers related by its measured gap, and were 0.45 eV off for electrons and 0.53 for holes (root mean square), with the largest misses on wide gaps. Their differences between two substrates under one metal beat predicting none, though for electrons only narrowly without the gaps of over 5 eV, but those between two metals on one substrate didn't: they were 0.44 eV off against 0.38, though 70% of those measured at 0.2 eV or more had the right sign. The works were compared with those of 62 pairs, mostly from liquid drops on ceramics or glass and then raised by 28% (the median by which the solid metals' calculated surface energies exceed their liquids' measured surface tensions), and were 0.76 J/m² too high on average, most of all on nitrides, SiC and diamond, and their differences were worse than predicting none (1.04 against 0.54 J/m²). The dipole is unchecked. Where two metals' barriers were calculated to differ by 0.65 eV or more, the measured difference was typically a third of that, so a ranking of metals is the calculation's, and may not hold in real contacts. The 25 electron barriers that were calculated at 0.6 eV or less, with 1.5 eV or more for holes, were 0.5 eV too low on average. About a fifth of the library was added after this comparison: most of its magnets, ordered alloys and semimetals, every crystal of over 24 atoms, and those with Pr, Nd or a noble gas. Eleven electron barriers with those metals, seven of them Cr's, were then 0.77 eV off, or 0.43 without Cr on BN, which was 2.2 eV too low. Three more were stopped unfinished.", "properties": {"electron barrier": {"bar": "missed, with an error in a change of substrate of 0.63 eV, against a bar of 0.40 and 1.31 for predicting no change", "least_change_taken_as_resolved": "0.65 eV"}, "hole barrier": {"bar": "missed, with an error in a change of substrate of 0.80 eV, against a bar of 0.40 and 1.71 for predicting no change", "least_change_taken_as_resolved": "0.8 eV"}}, "failed": {"a barrier's change between two metals on one substrate": "an error of 0.44 eV, against a bar of 0.40 and 0.38 for predicting no change", "work of separation": "an error in a change of 1.04 J/m², against a bar of 0.45 and 0.54 for predicting no change"}}, "known_limit": "Against measurements of liquid metals on crystals with a gap, this method's works of separation did worse than predicting no change. They are those of ideal, clean faces, and can be many times the measured ones, above all on diamond, SiC and nitrides. Where our DFT code holds a lanthanide's 4f shell in the core, it uses pslibrary's PAW files with an added f projector. That projector was set by agreement with VASP, so a repeat in VASP isn't wholly independent. Our DFT code often warns that a k-mesh, which is shifted off Γ, lacks the crystal's symmetry. For 107 bulk crystals with that warning, the HSE06 gaps were within 0.1 eV of VASP's. Its effect on the slabs is untested.", "warnings": ["The 4f electrons of Ho are held in the core, as for a trivalent atom, by pslibrary's PAW files with an added f projector that was set by agreement with VASP.", "Nothing tests how far the two crystals would react in time, or whether this interface could be grown. Other faces, endings or oxygen contents can give very different values."], "caution": "Some of these results are doubtful; see the notes after them.", "substrate": {"formula": "BaWO4", "space_group": "I4_1/a", "lattice_lengths_A": [5.609, 5.609, 12.56], "face": "(001)", "cells_in_the_ending": 1, "outer_planes_before_relaxing": "O₂, BaW at 1.0 Å, O₂ at 2.0 Å", "on_the_relaxed_bare_face": "each element's outermost atom lies at a depth of 0.0 Å for O, 0.9 Å for Ba and 1.0 Å for W", "hse06_gap_eV": 6.22, "r2scan_rvv10_gap_without_spin_orbit_coupling_eV": 5.19, "spin_orbit_coupling_included": true, "bare_ionisation_energy_eV": 8.03, "bare_electron_affinity_eV": 1.81}, "film": {"formula": "HoMg", "space_group": "Pm-3m", "lattice_lengths_A": [3.764, 3.764, 3.764], "face": "(100)", "cells_in_the_ending": 1, "outer_planes_before_relaxing": "Ho, Mg at 1.9 Å", "on_the_relaxed_bare_face": "each element's outermost atom lies at a depth of 0.0 Å for Ho and 1.8 Å for Mg", "note": "The lattice lengths are the unstrained crystal's, and the bare levels the strained film's.", "bare_work_function_eV": 3.04}, "fit": "9 cells of HoMg(100) on 4 of BaWO₄(001), with [001] along [100], in 125.8 Å² and 216 atoms; the film is strained by −0.7% and −0.7% in the plane and +0.9% along its normal", "values": {"electron_barrier_eV": 0.93, "hole_barrier_eV": 5.29, "work_of_separation_J_per_m2": 1.6, "shortest_distance_across_A": 2.13, "interface_dipole_eV": 0.29}, "standard_errors": {}, "definitions": {"electron_barrier_eV": "The substrate's conduction edge less the Fermi level.", "hole_barrier_eV": "The Fermi level less the substrate's valence edge.", "work_of_separation_J_per_m2": "The energy to part the interface into two relaxed slabs, with the film still strained.", "shortest_distance_across_A": "The shortest distance between an atom of the substrate and one of the film.", "interface_dipole_eV": "How far joining raises the film's levels against the substrate's, from where a common vacuum level puts them."}, "search": ["the learned potential PET-MAD, with D3's dispersion, relaxed 32 placings of 2 pairs of endings, and has a work of separation of 1.61 J/m² for this one", "BaWO₄ ends, before relaxing and in one cell of its face, in O₂, BaW at 1.0 Å, O₂ at 2.0 Å", "HoMg ends, before relaxing and in one cell of its face, in Ho, Mg at 1.9 Å", "the potential has no spin, and was given Y in place of Ho"], "other_endings": ["in the same DFT with HoMg ending in Mg, Ho at 1.9 Å, which ranks 1.07 J/m² behind: electron barrier 0.72 eV, hole barrier 5.50 eV, dipole +1.03 eV and work of separation 0.54 J/m², with a bare work function of 3.57 eV for HoMg and Mg–O nearest across (its joined cell's furthest atom, of Mg, moved 0.73 Å)"], "bonding": "shortest distance across 2.13 Å (Ho–O, the film's atom first); contacts within 1.17 times their covalent radii and 0.7 Å of both atoms' shortest: Ho–O 13.5 per nm² at 2.13–2.47 Å, Ho–W 0.8 per nm² at 2.88 Å", "structure": {"cell_A": [[11.218, 0.0, 0.0], [0.0, 11.218, 0.0], [0.0, 0.0, 48.0]], "symbols": "O O Ba W O O O O Ba W O O O O Ba W O O O O Ba W O O O O Ba W O O O O Ba W O O O O Ba W O O O O Ba W O O O O Ba W O O O O Ba W O O O O Ba W O O O O Ba W O O O O Ba W O O O O Ba W O O O O Ba W O O O O Ba W O O O O Ba W O O O O Ba W O O O O Ba W O O O O Ba W O O O O Ba W O O O O Ba W O O O O Ba W O O O O Ba W O O Mg Ho Mg Ho Mg Ho Mg Ho Mg Ho Mg Ho Mg Ho Mg Ho Mg Ho Mg Ho Mg Ho Mg Ho Mg Ho Mg Ho Mg Ho Mg Ho Mg Ho Mg Ho Mg Ho Mg Ho Mg Ho Mg Ho Mg Ho Mg Ho Mg Ho Mg Ho Mg Ho Mg Ho Mg Ho Mg Ho Mg Ho Mg Ho Mg Ho Mg Ho Mg Ho Mg Ho", "substrate_atoms": 144, "positions_from_the_learned_potential_A": [[1.21, 3.6, 7.2], [4.38, 2.01, 7.2], [2.81, 11.22, 8.12], [11.21, 2.8, 8.2], [4.8, 4.11, 9.15], [0.81, 1.49, 9.14], [3.53, 1.51, 10.27], [2.08, 4.1, 10.27], [0.0, 0.0, 11.26], [2.81, 2.8, 11.26], [1.51, 2.09, 12.26], [4.1, 3.52, 12.26], [4.1, 0.72, 13.4], [1.51, 4.89, 13.4], [0.0, 2.8, 14.4], [2.8, 0.0, 14.4], [2.09, 1.3, 15.4], [3.52, 4.31, 15.4], [0.72, 4.31, 16.54], [4.89, 1.3, 16.54], [2.8, 2.8, 17.54], [0.0, 0.0, 17.54], [4.31, 4.89, 18.54], [1.3, 0.72, 18.54], [1.3, 3.52, 19.68], [4.31, 2.09, 19.68], [2.84, 11.11, 20.65], [0.04, 2.75, 20.65], [4.87, 4.13, 21.65], [0.76, 1.43, 21.64], [3.54, 0.77, 24.94], [1.2, 3.54, 24.8], [11.2, 11.04, 23.75], [2.64, 2.4, 25.14], [1.02, 1.23, 25.96], [4.04, 3.59, 25.03], [1.21, 9.21, 7.2], [4.38, 7.62, 7.2], [2.81, 5.61, 8.12], [11.21, 8.41, 8.2], [4.8, 9.71, 9.15], [0.81, 7.1, 9.14], [3.53, 7.12, 10.27], [2.08, 9.71, 10.27], [0.0, 5.61, 11.26], [2.81, 8.41, 11.26], [1.51, 7.7, 12.26], [4.1, 9.13, 12.26], [4.1, 6.33, 13.4], [1.51, 10.5, 13.4], [0.0, 8.41, 14.4], [2.8, 5.61, 14.4], [2.09, 6.9, 15.4], [3.52, 9.92, 15.4], [0.72, 9.92, 16.54], [4.89, 6.9, 16.54], [2.8, 8.41, 17.54], [0.0, 5.61, 17.54], [4.31, 10.5, 18.54], [1.3, 6.33, 18.54], [1.3, 9.13, 19.68], [4.31, 7.7, 19.68], [2.81, 5.68, 20.61], [11.19, 8.44, 20.64], [5.06, 9.72, 21.7], [0.61, 7.09, 21.61], [2.87, 6.78, 23.23], [2.37, 9.67, 23.15], [0.09, 5.64, 23.72], [2.74, 8.28, 24.23], [2.01, 7.24, 25.77], [3.81, 9.09, 25.64], [6.82, 3.6, 7.2], [9.99, 2.01, 7.2], [8.41, 11.22, 8.12], [5.61, 2.8, 8.2], [10.4, 4.11, 9.15], [6.42, 1.49, 9.14], [9.14, 1.51, 10.27], [7.68, 4.1, 10.27], [5.61, 0.0, 11.26], [8.41, 2.8, 11.26], [7.12, 2.09, 12.26], [9.71, 3.52, 12.26], [9.71, 0.72, 13.4], [7.12, 4.89, 13.4], [5.61, 2.8, 14.4], [8.41, 0.0, 14.4], [7.7, 1.3, 15.4], [9.13, 4.31, 15.4], [6.33, 4.31, 16.54], [10.5, 1.3, 16.54], [8.41, 2.8, 17.54], [5.61, 0.0, 17.54], [9.92, 4.89, 18.54], [6.9, 0.72, 18.54], [6.9, 3.52, 19.68], [9.92, 2.09, 19.68], [8.4, 0.07, 20.6], [5.58, 2.83, 20.65], [10.67, 4.08, 21.68], [6.16, 1.48, 21.66], [8.53, 1.06, 23.2], [8.12, 3.95, 23.09], [5.88, 11.2, 23.79], [8.46, 2.58, 24.19], [7.67, 1.56, 25.76], [9.37, 3.51, 25.65], [6.82, 9.21, 7.2], [9.99, 7.62, 7.2], [8.41, 5.61, 8.12], [5.61, 8.41, 8.2], [10.4, 9.71, 9.15], [6.42, 7.1, 9.14], [9.14, 7.12, 10.27], [7.68, 9.71, 10.27], [5.61, 5.61, 11.26], [8.41, 8.41, 11.26], [7.12, 7.7, 12.26], [9.71, 9.13, 12.26], [9.71, 6.33, 13.4], [7.12, 10.5, 13.4], [5.61, 8.41, 14.4], [8.41, 5.61, 14.4], [7.7, 6.9, 15.4], [9.13, 9.92, 15.4], [6.33, 9.92, 16.54], [10.5, 6.9, 16.54], [8.41, 8.41, 17.54], [5.61, 5.61, 17.54], [9.92, 10.5, 18.54], [6.9, 6.33, 18.54], [6.9, 9.13, 19.68], [9.92, 7.7, 19.68], [8.46, 5.57, 20.73], [5.64, 8.38, 20.66], [10.43, 9.72, 21.63], [6.3, 7.06, 21.65], [8.94, 6.86, 23.37], [8.0, 9.87, 24.93], [5.77, 5.43, 23.84], [8.66, 8.12, 24.63], [7.03, 7.32, 25.25], [10.47, 8.56, 24.88], [9.54, 1.67, 40.8], [7.67, 3.54, 38.81], [9.54, 1.67, 36.87], [7.67, 3.54, 34.96], [9.54, 1.67, 33.06], [7.66, 3.54, 31.08], [9.55, 1.63, 29.25], [7.79, 3.26, 27.2], [2.06, 1.67, 40.8], [0.19, 3.54, 38.81], [2.06, 1.67, 36.87], [0.19, 3.54, 34.96], [2.06, 1.67, 33.06], [0.18, 3.52, 31.15], [2.16, 1.75, 29.29], [0.09, 3.26, 26.7], [5.8, 1.67, 40.8], [3.93, 3.54, 38.81], [5.8, 1.67, 36.87], [3.93, 3.54, 34.96], [5.8, 1.67, 33.06], [3.95, 3.56, 31.16], [5.73, 1.5, 29.14], [4.08, 3.68, 27.28], [9.54, 9.15, 40.8], [7.67, 11.02, 38.81], [9.54, 9.15, 36.87], [7.67, 11.02, 34.96], [9.54, 9.15, 33.06], [7.67, 11.02, 31.15], [9.52, 9.14, 29.18], [7.86, 10.92, 26.85], [2.06, 9.15, 40.8], [0.19, 11.02, 38.81], [2.06, 9.15, 36.87], [0.19, 11.02, 34.96], [2.06, 9.15, 33.06], [0.19, 11.03, 31.21], [2.0, 9.2, 29.23], [0.29, 11.21, 27.51], [5.8, 9.15, 40.8], [3.93, 11.02, 38.81], [5.8, 9.15, 36.87], [3.93, 11.02, 34.96], [5.8, 9.15, 33.06], [3.91, 10.99, 31.16], [5.83, 9.26, 29.1], [3.73, 10.95, 26.87], [9.54, 5.41, 40.8], [7.67, 7.28, 38.81], [9.54, 5.41, 36.87], [7.67, 7.28, 34.96], [9.54, 5.41, 33.06], [7.67, 7.27, 31.12], [9.73, 5.42, 29.06], [7.54, 7.07, 27.28], [2.06, 5.41, 40.8], [0.19, 7.28, 38.81], [2.06, 5.41, 36.87], [0.19, 7.28, 34.96], [2.06, 5.41, 33.06], [0.19, 7.29, 31.14], [1.88, 5.35, 29.11], [0.09, 7.76, 26.71], [5.8, 5.41, 40.8], [3.93, 7.28, 38.81], [5.8, 5.41, 36.87], [3.93, 7.28, 34.96], [5.8, 5.41, 33.06], [3.91, 7.28, 31.07], [5.79, 5.41, 29.22], [3.68, 7.46, 27.19]], "relaxed_positions_A": [[1.21, 3.6, 7.2], [4.38, 2.01, 7.2], [2.81, 11.22, 8.12], [11.21, 2.8, 8.2], [4.8, 4.11, 9.15], [0.81, 1.49, 9.14], [3.53, 1.51, 10.27], [2.08, 4.1, 10.27], [0.0, 0.0, 11.26], [2.81, 2.8, 11.26], [1.51, 2.09, 12.26], [4.1, 3.52, 12.26], [4.1, 0.72, 13.4], [1.51, 4.89, 13.4], [0.0, 2.8, 14.4], [2.8, 0.0, 14.4], [2.09, 1.3, 15.4], [3.52, 4.31, 15.4], [0.72, 4.31, 16.54], [4.89, 1.3, 16.54], [2.8, 2.8, 17.54], [0.0, 0.0, 17.54], [4.31, 4.89, 18.54], [1.3, 0.72, 18.54], [1.3, 3.52, 19.68], [4.31, 2.09, 19.68], [2.84, 11.14, 20.76], [0.04, 2.76, 20.67], [4.86, 4.09, 21.67], [0.75, 1.44, 21.65], [3.59, 0.94, 24.62], [0.99, 3.51, 24.63], [11.12, 11.06, 23.8], [2.59, 2.52, 25.02], [1.37, 1.3, 26.12], [3.86, 3.83, 24.93], [1.21, 9.21, 7.2], [4.38, 7.62, 7.2], [2.81, 5.61, 8.12], [11.21, 8.41, 8.2], [4.8, 9.71, 9.15], [0.81, 7.1, 9.14], [3.53, 7.12, 10.27], [2.08, 9.71, 10.27], [0.0, 5.61, 11.26], [2.81, 8.41, 11.26], [1.51, 7.7, 12.26], [4.1, 9.13, 12.26], [4.1, 6.33, 13.4], [1.51, 10.5, 13.4], [0.0, 8.41, 14.4], [2.8, 5.61, 14.4], [2.09, 6.9, 15.4], [3.52, 9.92, 15.4], [0.72, 9.92, 16.54], [4.89, 6.9, 16.54], [2.8, 8.41, 17.54], [0.0, 5.61, 17.54], [4.31, 10.5, 18.54], [1.3, 6.33, 18.54], [1.3, 9.13, 19.68], [4.31, 7.7, 19.68], [2.81, 5.66, 20.69], [11.19, 8.43, 20.66], [5.05, 9.7, 21.69], [0.63, 7.08, 21.6], [3.1, 6.87, 23.06], [2.29, 9.72, 22.95], [0.1, 5.77, 23.78], [2.78, 8.36, 24.03], [2.08, 7.32, 25.6], [3.73, 9.31, 25.47], [6.82, 3.6, 7.2], [9.99, 2.01, 7.2], [8.41, 11.22, 8.12], [5.61, 2.8, 8.2], [10.4, 4.11, 9.15], [6.42, 1.49, 9.14], [9.14, 1.51, 10.27], [7.68, 4.1, 10.27], [5.61, 0.0, 11.26], [8.41, 2.8, 11.26], [7.12, 2.09, 12.26], [9.71, 3.52, 12.26], [9.71, 0.72, 13.4], [7.12, 4.89, 13.4], [5.61, 2.8, 14.4], [8.41, 0.0, 14.4], [7.7, 1.3, 15.4], [9.13, 4.31, 15.4], [6.33, 4.31, 16.54], [10.5, 1.3, 16.54], [8.41, 2.8, 17.54], [5.61, 0.0, 17.54], [9.92, 4.89, 18.54], [6.9, 0.72, 18.54], [6.9, 3.52, 19.68], [9.92, 2.09, 19.68], [8.4, 0.06, 20.68], [5.6, 2.81, 20.67], [10.7, 4.09, 21.7], [6.15, 1.45, 21.68], [8.82, 1.16, 23.02], [7.97, 3.93, 22.92], [5.78, 11.03, 23.87], [8.45, 2.61, 24.05], [7.54, 1.71, 25.52], [9.07, 3.81, 25.49], [6.82, 9.21, 7.2], [9.99, 7.62, 7.2], [8.41, 5.61, 8.12], [5.61, 8.41, 8.2], [10.4, 9.71, 9.15], [6.42, 7.1, 9.14], [9.14, 7.12, 10.27], [7.68, 9.71, 10.27], [5.61, 5.61, 11.26], [8.41, 8.41, 11.26], [7.12, 7.7, 12.26], [9.71, 9.13, 12.26], [9.71, 6.33, 13.4], [7.12, 10.5, 13.4], [5.61, 8.41, 14.4], [8.41, 5.61, 14.4], [7.7, 6.9, 15.4], [9.13, 9.92, 15.4], [6.33, 9.92, 16.54], [10.5, 6.9, 16.54], [8.41, 8.41, 17.54], [5.61, 5.61, 17.54], [9.92, 10.5, 18.54], [6.9, 6.33, 18.54], [6.9, 9.13, 19.68], [9.92, 7.7, 19.68], [8.48, 5.55, 20.83], [5.64, 8.37, 20.66], [10.45, 9.72, 21.64], [6.3, 7.06, 21.65], [8.95, 6.9, 23.16], [8.21, 10.02, 24.74], [5.73, 5.55, 23.82], [8.72, 8.21, 24.41], [7.05, 7.56, 25.02], [10.57, 8.45, 24.66], [9.44, 1.85, 40.42], [7.57, 3.72, 38.43], [9.44, 1.85, 36.49], [7.57, 3.72, 34.58], [9.44, 1.85, 32.68], [7.55, 3.72, 30.77], [9.45, 1.85, 29.05], [7.59, 3.45, 27.06], [1.96, 1.85, 40.42], [0.09, 3.72, 38.43], [1.96, 1.85, 36.49], [0.09, 3.72, 34.58], [1.96, 1.85, 32.68], [0.08, 3.69, 30.87], [2.02, 1.98, 29.06], [-0.18, 3.2, 26.39], [5.7, 1.85, 40.42], [3.83, 3.72, 38.43], [5.7, 1.85, 36.49], [3.83, 3.72, 34.58], [5.7, 1.85, 32.68], [3.86, 3.75, 30.86], [5.6, 1.63, 28.85], [3.97, 3.9, 27.14], [9.44, 9.33, 40.42], [7.57, 11.2, 38.43], [9.44, 9.33, 36.49], [7.57, 11.2, 34.58], [9.44, 9.33, 32.68], [7.61, 11.22, 30.86], [9.43, 9.29, 28.98], [8.06, 11.12, 26.63], [1.96, 9.33, 40.42], [0.09, 11.2, 38.43], [1.96, 9.33, 36.49], [0.09, 11.2, 34.58], [1.96, 9.33, 32.68], [0.1, 11.23, 30.94], [1.94, 9.35, 29.04], [0.16, 11.28, 27.48], [5.7, 9.33, 40.42], [3.83, 11.2, 38.43], [5.7, 9.33, 36.49], [3.83, 11.2, 34.58], [5.7, 9.33, 32.68], [3.78, 11.19, 30.85], [5.76, 9.52, 28.83], [3.34, 11.17, 26.56], [9.44, 5.59, 40.42], [7.57, 7.46, 38.43], [9.44, 5.59, 36.49], [7.57, 7.46, 34.58], [9.44, 5.59, 32.68], [7.58, 7.45, 30.83], [9.62, 5.57, 28.82], [7.5, 7.33, 27.08], [1.96, 5.59, 40.42], [0.09, 7.46, 38.43], [1.96, 5.59, 36.49], [0.09, 7.46, 34.58], [1.96, 5.59, 32.68], [0.09, 7.49, 30.84], [1.76, 5.52, 28.84], [0.15, 7.92, 26.6], [5.7, 5.59, 40.42], [3.83, 7.46, 38.43], [5.7, 5.59, 36.49], [3.83, 7.46, 34.58], [5.7, 5.59, 32.68], [3.82, 7.44, 30.75], [5.73, 5.62, 28.92], [3.71, 7.69, 27.04]], "largest_force_eV_per_A": 0.068}, "notes_on_the_results": {"warnings": ["The joined cell has rearranged, moving an atom of O in BaWO₄ by 2.2 Å, and another search could end elsewhere."]}, "run_times": ["structure search with the learned potential PET-MAD and D3 (216 atoms): 858 s on 16 vCPUs (AMD EPYC).", "r²SCAN+rVV10 potentials and edges of a bulk crystal in our DFT code (12 atoms): 6 s on 16 vCPUs (AMD EPYC).", "HSE06 band edges of a bulk crystal in our DFT code (12 atoms): 25 s on 16 vCPUs (Intel Xeon).", "r²SCAN+rVV10 relaxation of a slab in our DFT code, 5 runs (72 to 216 atoms): 71 to 2,919 s each on 16 vCPUs (Intel Xeon).", "r²SCAN+rVV10 single point of a slab in our DFT code, 2 runs (216 atoms): 373 to 448 s each on 60 vCPUs (Intel Xeon).", "r²SCAN+rVV10 single point of a slab in our DFT code, 3 runs (72 to 144 atoms): 47 to 291 s each on 16 vCPUs (Intel Xeon)."]}